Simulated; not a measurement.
{"formula": "MgMo6Te6", "space_group": "C2/m", "property": "Bader charges", "method": {"name": "r²SCAN+rVV10, with Bader's analysis of the density", "program": "our DFT code", "known_error": "In our tests on over 100 crystals, our DFT code's and VASP's mean charges of an element differed by 0.01 e in the median, and by about 0.3 e at most, in perchlorates, where our DFT code's match a calculation with all the electrons."}, "notes": ["Sites are numbered by element in the order of the structure's list, and are given only where an element's atoms differ by 0.05 e or more.", "A Bader charge is not an oxidation state: in a salt it's usually smaller, and in an alloy it also counts how the atoms share the space.", "Our own script averages the atoms' charges, and gives any maximum of the density on a bond between two like atoms of a non-metal or metalloid to those atoms.", "Electrons between the atoms, as in an electride, count as an atom's unless the density has a maximum there.", "The values leave out spin–orbit coupling."], "values": {"mean_charges_e": {"Mg": 1.62, "Mo": 0.45, "Te": -0.72}, "charges_of_unlike_sites_e": {"Mo1": 0.37, "Mo2": 0.47, "Mo3": 0.5, "Te1": -0.53, "Te2": -0.77, "Te3": -0.85}, "mean_basin_volumes_Å3": {"Mg": 6.8, "Mo": 15.3, "Te": 38.3}}, "structure": {"cell": {"a": 17.92, "b": 4.55, "c": 9.359, "beta": 120.63}, "sites": [["Mg", "2a", 0, 0, 0], ["Mo", "4i", 0.1529, 0, 0.378], ["Mo", "4i", 0.2861, 0, 0.6871], ["Mo", "4i", 0.3125, 0, 0.4351], ["Te", "4i", 0.1192, 0, 0.6399], ["Te", "4i", 0.1783, 0, 0.0966], ["Te", "4i", 0.4641, 0, 0.7526]], "relaxed_in": "r²SCAN+rVV10", "starting_structure": "a guess, made by putting other elements into another crystal's structure, and relaxing or resizing it with learned potentials"}, "ground_state": {"method": "r²SCAN+rVV10", "program": "our DFT code", "energy_above_hull_meV_per_atom": 0, "magnetic_order": "none"}, "run_times": {"this_property": ["Our DFT code, r²SCAN+rVV10 single point with Bader charges (13 atoms, 288 k-points): 29 s on 16 vCPUs (AMD EPYC)."]}}